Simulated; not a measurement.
{"series": "Ideal strengths of L1₂ Ni3Al", "what_changes": "the load", "about": "These values are gathered from the members' own records, and the series may have further members that aren't given here. A pair of members is compared in the methods that have both. The methods disagree on it if two put it in opposite orders, each by more than any stated margin, and it's otherwise too close to tell if one is within that margin. Signs are counted likewise. A percentage is null where the mean size is within the margin. Agreement between methods doesn't show that they're right.", "quantities": [{"quantity": "the peak stress, in GPa", "methods_and_checks": [{"for": ["tension along [1 0 0]", "tension along [1 1 0]", "tension along [1 1 1]"], "about": "The ideal strength is the first peak of the true stress against the engineering strain, along a path that keeps the cell's periodicity and the symmetry that the load leaves. It is an upper bound for a crystal with no defects, and real ones usually fail far below it. Each functional followed its own path in VASP 6.6.1 (a patched build). On the cases calculated so far, the main method missed its check against published measurements, most of them taken from abstracts or at second hand: the limit in tension should be at least the strength of the best whiskers, nanowires and sheets, and was 2.4 times that at the median of 31 axes. But it was over 10% below in 5, mostly fcc metals along [1 1 0], whose measurements are themselves doubtful. Over all, the order was right in 84% of the pairs whose measurements differ by over 30%."}, {"for": ["shear on (1 1 1) along [-1 -1 2]", "shear on (1 1 1) along [1 -1 0]", "shear on (1 1 1) along [1 1 -2]"], "about": "The ideal strength is the first peak of the true stress against the engineering strain, along a path that keeps the cell's periodicity and the symmetry that the load leaves. It is an upper bound for a crystal with no defects, and real ones usually fail far below it. Each functional followed its own path in VASP 6.6.1 (a patched build). On the cases calculated so far, the main method missed its check against published measurements, most of them taken from abstracts or at second hand: a crystal's lowest limit in shear differed from the stress at an indenter's first pop-in by 38% (1.9 GPa) at the median of 22 crystals, and was the higher in 12, and the order was right in 83% of the pairs whose measurements differ by over 30%."}], "members": [{"member": "tension along [1 0 0]", "note": "In PBEsol the path becomes unstable at about 11.7% strain and 19.0 GPa, which is 48% of its highest stress, by a long elastic wave that runs along about (0.7, -0.7, 0) in x, y and z and moves the atoms along (0.7, 0.7, 0). Beyond that the crystal would leave this path. It may fail there, or turn into a less symmetric form that carries more, which wasn't followed.", "PBEsol": 39.7, "r2SCAN": 36.2, "RPBE": 32.5}, {"member": "tension along [1 1 0]", "PBEsol": 9.82, "r2SCAN": 12.1, "RPBE": 9.12}, {"member": "tension along [1 1 1]", "note": "In PBEsol the path becomes unstable at about 12.0% strain and 28.8 GPa, which is 78% of its highest stress, by a soft phonon at q = (0.5, 0.5, 0.5). Beyond that the crystal would leave this path. It may fail there, or turn into a less symmetric form that carries more, which wasn't followed.", "PBEsol": 36.8, "r2SCAN": 35.6, "RPBE": 29.9}, {"member": "shear on (1 1 1) along [-1 -1 2]", "note": "In PBEsol the path becomes unstable at about 14.1% strain and 11.5 GPa, which is 63% of its highest stress, by a long elastic wave that runs along about (-0.4, 0, 0.9) in x, y and z and moves the atoms along (0, -1, 0). Beyond that the crystal would leave this path. It may fail there, or turn into a less symmetric form that carries more, which wasn't followed.", "PBEsol": 18.1, "r2SCAN": 19.2, "RPBE": 15.3}, {"member": "shear on (1 1 1) along [1 -1 0]", "PBEsol": 5.08, "r2SCAN": 6.73, "RPBE": 4.8}, {"member": "shear on (1 1 1) along [1 1 -2]", "note": "In PBEsol the path becomes unstable at about 13.5% strain and 4.13 GPa, which is 97% of its highest stress, by a soft phonon at q = (0.5, 0.5, 0.5). Beyond that the crystal would leave this path. It may fail there, or turn into a less symmetric form that carries more, which wasn't followed.", "PBEsol": 4.24, "r2SCAN": 5.62, "RPBE": 4.04}], "agreement": {"margin": 0.2, "all methods": {"on_each_member's_sign": {"agree": 6, "disagree": 0}, "on_each_pair's_order": {"agree": 15, "disagree": 0}}, "r2SCAN against PBEsol": {"on_each_member's_sign": {"agree": 6, "disagree": 0}, "on_each_pair's_order": {"agree": 15, "disagree": 0}, "mean_difference": 0.285, "mean_absolute_difference_as_percent_of_the_mean_size": 9.8, "mean_absolute_difference_in_changes_between_members_as_percent_of_their_mean_size": 13.4}, "RPBE against PBEsol": {"on_each_member's_sign": {"agree": 6, "disagree": 0}, "on_each_pair's_order": {"agree": 15, "disagree": 0}, "mean_difference": -3.01, "mean_absolute_difference_as_percent_of_the_mean_size": 15.9, "mean_absolute_difference_in_changes_between_members_as_percent_of_their_mean_size": 20.3}}}, {"quantity": "the strain at the peak, in per cent", "methods_and_checks": [{"for": ["tension along [1 0 0]", "tension along [1 1 0]", "tension along [1 1 1]"], "about": "The ideal strength is the first peak of the true stress against the engineering strain, along a path that keeps the cell's periodicity and the symmetry that the load leaves. It is an upper bound for a crystal with no defects, and real ones usually fail far below it. Each functional followed its own path in VASP 6.6.1 (a patched build). On the cases calculated so far, the main method missed its check against published measurements, most of them taken from abstracts or at second hand: the limit in tension should be at least the strength of the best whiskers, nanowires and sheets, and was 2.4 times that at the median of 31 axes. But it was over 10% below in 5, mostly fcc metals along [1 1 0], whose measurements are themselves doubtful. Over all, the order was right in 84% of the pairs whose measurements differ by over 30%."}, {"for": ["shear on (1 1 1) along [-1 -1 2]", "shear on (1 1 1) along [1 -1 0]", "shear on (1 1 1) along [1 1 -2]"], "about": "The ideal strength is the first peak of the true stress against the engineering strain, along a path that keeps the cell's periodicity and the symmetry that the load leaves. It is an upper bound for a crystal with no defects, and real ones usually fail far below it. Each functional followed its own path in VASP 6.6.1 (a patched build). On the cases calculated so far, the main method missed its check against published measurements, most of them taken from abstracts or at second hand: a crystal's lowest limit in shear differed from the stress at an indenter's first pop-in by 38% (1.9 GPa) at the median of 22 crystals, and was the higher in 12, and the order was right in 83% of the pairs whose measurements differ by over 30%."}], "members": [{"member": "tension along [1 0 0]", "note": "In PBEsol the path becomes unstable at about 11.7% strain and 19.0 GPa, which is 48% of its highest stress, by a long elastic wave that runs along about (0.7, -0.7, 0) in x, y and z and moves the atoms along (0.7, 0.7, 0). Beyond that the crystal would leave this path. It may fail there, or turn into a less symmetric form that carries more, which wasn't followed.", "PBEsol": 35.0, "r2SCAN": 30.0, "RPBE": 35.0}, {"member": "tension along [1 1 0]", "PBEsol": 7.5, "r2SCAN": 8.4, "RPBE": 7.5}, {"member": "tension along [1 1 1]", "note": "In PBEsol the path becomes unstable at about 12.0% strain and 28.8 GPa, which is 78% of its highest stress, by a soft phonon at q = (0.5, 0.5, 0.5). Beyond that the crystal would leave this path. It may fail there, or turn into a less symmetric form that carries more, which wasn't followed.", "PBEsol": 25.0, "r2SCAN": 22.5, "RPBE": 25.0}, {"member": "shear on (1 1 1) along [-1 -1 2]", "note": "In PBEsol the path becomes unstable at about 14.1% strain and 11.5 GPa, which is 63% of its highest stress, by a long elastic wave that runs along about (-0.4, 0, 0.9) in x, y and z and moves the atoms along (0, -1, 0). Beyond that the crystal would leave this path. It may fail there, or turn into a less symmetric form that carries more, which wasn't followed.", "PBEsol": 28.0, "r2SCAN": 28.0, "RPBE": 28.0}, {"member": "shear on (1 1 1) along [1 -1 0]", "PBEsol": 16.2, "r2SCAN": 14.0, "RPBE": 13.1}, {"member": "shear on (1 1 1) along [1 1 -2]", "note": "In PBEsol the path becomes unstable at about 13.5% strain and 4.13 GPa, which is 97% of its highest stress, by a soft phonon at q = (0.5, 0.5, 0.5). Beyond that the crystal would leave this path. It may fail there, or turn into a less symmetric form that carries more, which wasn't followed.", "PBEsol": 17.5, "r2SCAN": 15.2, "RPBE": 14.0}], "agreement": {"margin": 2.0, "all methods": {"on_each_member's_sign": {"agree": 6, "disagree": 0}, "on_each_pair's_order": {"agree": 13, "disagree": 0, "too_close_to_tell": 2}}, "r2SCAN against PBEsol": {"on_each_member's_sign": {"agree": 6, "disagree": 0}, "on_each_pair's_order": {"agree": 13, "disagree": 0, "too_close_to_tell": 2}, "mean_difference": -1.85, "mean_absolute_difference_as_percent_of_the_mean_size": 10.0, "mean_absolute_difference_in_changes_between_members_as_percent_of_their_mean_size": 20.6}, "RPBE against PBEsol": {"on_each_member's_sign": {"agree": 6, "disagree": 0}, "on_each_pair's_order": {"agree": 14, "disagree": 0, "too_close_to_tell": 1}, "mean_difference": -1.1, "mean_absolute_difference_as_percent_of_the_mean_size": 5.1, "mean_absolute_difference_in_changes_between_members_as_percent_of_their_mean_size": 14.9}}}]}